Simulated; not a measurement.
{"material": "R-3m GeSb₂Te₄(0001) on P6₃/mmc Na₃P(0001)", "family": "junctions of semiconductors and insulators", "design": {"substrate": "Na3P", "film": "GeSb2Te4", "fit": 1}, "method": "One abrupt interface between two stoichiometric slabs in vacuum, at 0 K, with the film strained to the substrate. Indices are on the axes of each space group's standard setting. Each crystal was relaxed beforehand in r²SCAN+rVV10 in VASP. The learned potential PET-MAD ranked its faces and endings, and with D3 chose the arrangement, and but for magnetic metals and some other magnets set the film's thinning and inner displacements and each slab's far face, which DFT holds as they are. r²SCAN+rVV10 in our DFT code (PAW, 480 eV, dipole correction) relaxed up to 6 Å on each side of the interface, and the same atoms of each slab alone, for up to three pairs of endings. The values are those of the pair with the highest work of separation less the cost of its two cuts, which is the potential's less what the bare slabs gain in DFT. Band edges are those of the unstrained bulk crystals in HSE06, plus any spin–orbit shift, lined up by the atoms' potentials in each slab's middle, and followed to the interface along any field there. The spin–orbit shifts of GeSb₂Te₄ are HSE06's own, on that build. They're how far the whole zone's edges move, against the mean potential, when the coupling is turned on.", "check_against_measurements": {"summary": "The valence offsets were compared with published measurements on 103 pairs, whatever face was measured, and the conduction offsets on 40, many of them derived from measured gaps. They were 0.91 and 0.93 eV off (root mean square). Half of the valence offsets were within 0.38 eV, but 19 missed by over 1 eV, and the worst by 3.9 eV. Sorted afterwards, those with a face that is said to be made neutral by a partly filled plane, or with a warning of a field, did no better than predicting no change, and those with a gap of over 6 eV were about 1.2 eV off. The work and the dipole are unchecked. About a fifth of the library was added after this comparison: most of its magnets, ordered alloys and semimetals, every crystal of over 24 atoms, and those with Pr, Nd or a noble gas.", "properties": {"valence offset": {"bar": "missed, with a mean error in a change of 0.92 eV, against a bar of 0.35 and 1.76 for predicting no change", "least_change_taken_as_resolved": "0.95 eV"}, "conduction offset": {"bar": "missed, with a mean error in a change of 0.70 eV, against a bar of 0.35 and 1.42 for predicting no change", "least_change_taken_as_resolved": "0.95 eV"}}}, "known_limit": "Our DFT code often warns that a k-mesh, which is shifted off Γ, lacks the crystal's symmetry. For 107 bulk crystals with that warning, the HSE06 gaps were within 0.1 eV of VASP's. Its effect on the slabs is untested.", "warnings": ["GeSb₂Te₄ is a small ordered cell, which stands for a crystal whose mixed atoms are usually disordered. Its gap and band edges may differ from a random one's by a few tenths of an eV.", "Nothing tests how far the two crystals would react in time, or whether this interface could be grown. Other faces, endings or oxygen contents can give very different values."], "caution": "Some of these results are doubtful; see the notes after them.", "substrate": {"formula": "Na3P", "space_group": "P6_3/mmc", "lattice_lengths_A": [4.899, 4.899, 8.735], "face": "(0001)", "cells_in_the_ending": 1, "outer_planes_before_relaxing": "Na, NaP at 1.5 Å, Na at 2.9 Å", "on_the_relaxed_bare_face": "each element's outermost atom lies at a depth of 0.0 Å for Na and 1.4 Å for P", "hse06_gap_eV": 1.16, "r2scan_rvv10_gap_without_spin_orbit_coupling_eV": 1.0, "spin_orbit_coupling_included": false, "bare_ionisation_energy_eV": 2.99, "bare_electron_affinity_eV": 1.84}, "film": {"formula": "GeSb2Te4", "space_group": "R-3m", "lattice_lengths_A": [4.26, 4.26, 41.25], "face": "(0001)", "cells_in_the_ending": 1, "outer_planes_before_relaxing": "Te, Sb at 1.7 Å", "on_the_relaxed_bare_face": "each element's outermost atom lies at a depth of 0.0 Å for Te, 1.7 Å for Sb and 5.4 Å for Ge", "note": "The lattice lengths are the unstrained crystal's, and the bare levels the strained film's.", "hse06_gap_eV": 0.12, "r2scan_rvv10_gap_without_spin_orbit_coupling_eV": 0.31, "spin_orbit_coupling_included": true, "bare_ionisation_energy_eV": 4.58, "bare_electron_affinity_eV": 4.46}, "fit": "4 cells of GeSb₂Te₄(0001) on 3 of Na₃P(0001), with [11-20] along [1-100], in 62.4 Å² and 128 atoms; the film is strained by −0.4% and −0.4% in the plane and +0.5% along its normal", "values": {"valence_offset_eV": -0.02, "conduction_offset_eV": -1.06, "work_of_separation_J_per_m2": 0.44, "shortest_distance_across_A": 3.17, "interface_dipole_eV": 1.57, "alignment": "between types I and II, as the two valence edges are nearly level"}, "standard_errors": {"valence_offset_eV": 0.2, "conduction_offset_eV": 0.2, "interface_dipole_eV": 0.2}, "definitions": {"valence_offset_eV": "The film's valence edge less the substrate's.", "conduction_offset_eV": "The film's conduction edge less the substrate's.", "work_of_separation_J_per_m2": "The energy to part the interface into two relaxed slabs, with the film still strained.", "shortest_distance_across_A": "The shortest distance between an atom of the substrate and one of the film.", "interface_dipole_eV": "How far joining raises the film's levels against the substrate's, from where a common vacuum level puts them.", "standard_errors": "Rough allowances for tied endings, a field in a slab, charge in r²SCAN's bands or a semimetal's gap on the k-mesh. They aren't statistical, and leave out the method's own error."}, "search": ["the learned potential PET-MAD, with D3's dispersion, relaxed 32 placings, and has a work of separation of 0.63 J/m² for this one", "Na₃P ends, before relaxing and in one cell of its face, in Na, NaP at 1.5 Å, Na at 2.9 Å", "GeSb₂Te₄ ends, before relaxing and in one cell of its face, in Te, Sb at 1.7 Å"], "other_endings": [], "bonding": "shortest distance across 3.17 Å (Te–Na, the film's atom first); contacts within 1.17 times their covalent radii and 0.7 Å of both atoms' shortest: Te–Na 9.6 per nm² at 3.17–3.24 Å", "structure": {"cell_A": [[0.0, 8.485, 0.0], [-7.349, -4.243, 0.0], [0.0, 0.0, 64.8]], "symbols": "Na Na P Na Na Na P Na Na Na P Na Na Na P Na Na Na P Na Na Na P Na Na Na P Na Na Na P Na Na Na P Na Na Na P Na Na Na P Na Na Na P Na Na Na P Na Na Na P Na Na Na P Na Na Na P Na Na Na P Na Na Na P Na Te Sb Te Ge Te Sb Te Te Sb Te Ge Te Sb Te Te Sb Te Ge Te Sb Te Te Sb Te Ge Te Sb Te Te Sb Te Ge Te Sb Te Te Sb Te Ge Te Sb Te Te Sb Te Ge Te Sb Te Te Sb Te Ge Te Sb Te", "substrate_atoms": 72, "positions_from_the_learned_potential_A": [[-2.45, 1.42, 6.51], [-4.9, 0.0, 8.0], [-4.9, 2.83, 7.93], [-2.46, 1.41, 9.44], [-4.91, 2.83, 10.83], [-4.9, -0.0, 12.31], [-2.45, 1.41, 12.31], [-4.9, 2.83, 13.78], [-2.45, 1.41, 15.2], [-4.9, -0.0, 16.67], [-4.9, 2.83, 16.67], [-2.45, 1.41, 18.14], [-4.9, 2.83, 19.57], [-4.9, -0.0, 21.04], [-2.45, 1.41, 21.04], [-4.9, 2.83, 22.51], [-2.45, 1.41, 23.94], [-4.9, -0.0, 25.41], [-4.9, 2.83, 25.41], [-2.45, 1.47, 26.86], [-5.1, 2.7, 28.41], [-4.89, 0.01, 30.34], [-2.46, 1.51, 29.66], [-4.28, 3.2, 31.3], [-4.9, -2.82, 6.51], [-7.35, 4.24, 8.0], [-0.0, 2.83, 7.93], [-4.91, -2.83, 9.44], [-0.01, 2.83, 10.83], [0.0, 0.0, 12.31], [-4.9, -2.83, 12.31], [-7.35, -1.41, 13.78], [-4.9, -2.83, 15.2], [0.0, 0.0, 16.67], [-7.35, -1.41, 16.67], [-4.9, -2.83, 18.14], [-7.35, -1.41, 19.57], [0.0, 0.0, 21.04], [-4.9, -2.83, 21.04], [-7.35, -1.41, 22.51], [-4.9, -2.83, 23.94], [0.0, 0.0, 25.41], [-7.35, -1.41, 25.41], [-4.87, 5.64, 26.87], [-7.15, -1.51, 28.41], [-0.01, 8.48, 30.3], [-4.85, 5.62, 29.67], [-0.59, 3.17, 31.29], [-7.35, 1.42, 6.51], [-2.45, 4.24, 8.0], [-2.45, -1.41, 7.93], [-0.01, 5.65, 9.44], [-2.46, -1.41, 10.83], [-2.45, 4.24, 12.31], [0.0, 5.66, 12.31], [-2.45, 7.07, 13.78], [0.0, 5.66, 15.2], [-2.45, 4.24, 16.67], [-2.45, 7.07, 16.67], [0.0, 5.66, 18.14], [-2.45, 7.07, 19.57], [-2.45, 4.24, 21.04], [0.0, 5.66, 21.04], [-2.45, 7.07, 22.51], [0.0, 5.66, 23.94], [-2.45, 4.24, 25.41], [-2.45, 7.07, 25.41], [-0.06, 5.63, 26.86], [-2.47, -1.17, 28.42], [-2.46, 4.25, 28.98], [-0.08, 5.61, 29.66], [-2.46, 6.31, 31.32], [-3.63, 2.07, 58.29], [-2.4, -0.05, 56.58], [-4.86, -0.05, 54.57], [-3.63, 2.07, 52.9], [-2.41, -0.05, 51.2], [-1.18, 2.07, 49.19], [-3.63, 2.07, 47.48], [-2.41, -0.05, 44.5], [-4.86, -0.06, 42.79], [-3.63, 2.07, 40.78], [-2.41, -0.05, 39.08], [-1.17, 2.07, 37.39], [-3.73, 2.08, 35.43], [-2.4, -0.01, 33.65], [-3.63, 6.31, 58.29], [-2.4, 4.19, 56.58], [-4.86, 4.19, 54.57], [-3.63, 6.31, 52.9], [-2.41, 4.19, 51.2], [-1.18, 6.31, 49.19], [-3.63, 6.31, 47.48], [-2.41, 4.19, 44.5], [-4.86, 4.19, 42.79], [-3.63, 6.31, 40.78], [-2.41, 4.19, 39.08], [-1.19, 6.31, 37.38], [-3.57, 6.39, 35.42], [-2.41, 4.19, 33.73], [-7.3, -0.05, 58.29], [-6.08, -2.18, 56.58], [-1.18, 2.07, 54.57], [-7.31, -0.05, 52.9], [-6.08, -2.18, 51.2], [-4.86, -0.05, 49.19], [-7.3, -0.05, 47.48], [-6.08, -2.17, 44.5], [-1.18, 2.07, 42.79], [-7.31, -0.05, 40.78], [-6.08, -2.18, 39.08], [-4.86, -0.04, 37.4], [-7.26, -0.15, 35.42], [-6.05, -2.2, 33.63], [-7.3, 4.19, 58.29], [-6.08, 2.07, 56.58], [-1.18, 6.31, 54.57], [-7.31, 4.19, 52.9], [-6.08, 2.07, 51.2], [-4.86, 4.19, 49.19], [-7.3, 4.19, 47.48], [-6.08, 2.07, 44.5], [-1.18, 6.31, 42.79], [-7.31, 4.19, 40.78], [-6.08, 2.07, 39.08], [-4.86, 4.19, 37.39], [-7.3, 4.19, 35.38], [-6.11, 2.05, 33.64]], "relaxed_positions_A": [[-2.45, 1.42, 6.51], [-4.9, 0.0, 8.0], [-4.9, 2.83, 7.93], [-2.46, 1.41, 9.44], [-4.91, 2.83, 10.83], [-4.9, 0.0, 12.31], [-2.45, 1.41, 12.31], [-4.9, 2.83, 13.78], [-2.45, 1.41, 15.2], [-4.9, 0.0, 16.67], [-4.9, 2.83, 16.67], [-2.45, 1.41, 18.14], [-4.9, 2.83, 19.57], [-4.9, 0.0, 21.04], [-2.45, 1.41, 21.04], [-4.9, 2.83, 22.51], [-2.45, 1.41, 23.94], [-4.9, 0.0, 25.41], [-4.9, 2.83, 25.41], [-2.45, 1.47, 26.87], [-5.11, 2.7, 28.4], [-4.89, 0.0, 30.34], [-2.45, 1.5, 29.74], [-4.28, 3.19, 31.3], [-4.9, -2.82, 6.51], [-7.35, 4.24, 8.0], [-0.0, 2.83, 7.93], [-4.91, -2.83, 9.44], [-0.01, 2.83, 10.83], [0.0, 0.0, 12.31], [-4.9, -2.83, 12.31], [-7.35, -1.41, 13.78], [-4.9, -2.83, 15.2], [0.0, 0.0, 16.67], [-7.35, -1.41, 16.67], [-4.9, -2.83, 18.14], [-7.35, -1.41, 19.57], [0.0, 0.0, 21.04], [-4.9, -2.83, 21.04], [-7.35, -1.41, 22.51], [-4.9, -2.83, 23.94], [0.0, 0.0, 25.41], [-7.35, -1.41, 25.41], [-4.86, 5.63, 26.87], [-7.14, -1.53, 28.39], [-0.0, 8.48, 30.32], [-4.83, 5.62, 29.76], [-0.59, 3.16, 31.28], [-7.35, 1.42, 6.51], [-2.45, 4.24, 8.0], [-2.45, -1.41, 7.93], [-0.01, 5.65, 9.44], [-2.46, -1.41, 10.83], [-2.45, 4.24, 12.31], [0.0, 5.66, 12.31], [-2.45, 7.07, 13.78], [0.0, 5.66, 15.2], [-2.45, 4.24, 16.67], [-2.45, 7.07, 16.67], [0.0, 5.66, 18.14], [-2.45, 7.07, 19.57], [-2.45, 4.24, 21.04], [0.0, 5.66, 21.04], [-2.45, 7.07, 22.51], [0.0, 5.66, 23.94], [-2.45, 4.24, 25.41], [-2.45, 7.07, 25.41], [-0.05, 5.64, 26.87], [-2.46, -1.17, 28.4], [-2.45, 4.24, 28.98], [-0.07, 5.61, 29.74], [-2.44, 6.34, 31.3], [-3.64, 2.06, 58.28], [-2.41, -0.06, 56.58], [-4.87, -0.05, 54.56], [-3.64, 2.06, 52.9], [-2.42, -0.06, 51.2], [-1.19, 2.07, 49.18], [-3.64, 2.06, 47.47], [-2.42, -0.06, 44.49], [-4.87, -0.06, 42.79], [-3.64, 2.07, 40.77], [-2.42, -0.06, 39.08], [-1.18, 2.07, 37.37], [-3.75, 2.07, 35.42], [-2.41, 0.04, 33.6], [-3.64, 6.31, 58.28], [-2.41, 4.19, 56.58], [-4.87, 4.19, 54.56], [-3.64, 6.31, 52.9], [-2.42, 4.19, 51.2], [-1.19, 6.31, 49.18], [-3.64, 6.31, 47.47], [-2.42, 4.19, 44.49], [-4.87, 4.18, 42.79], [-3.64, 6.31, 40.77], [-2.42, 4.19, 39.08], [-1.19, 6.33, 37.37], [-3.59, 6.38, 35.42], [-2.41, 4.21, 33.74], [-7.31, -0.06, 58.28], [-6.09, -2.18, 56.58], [-1.19, 2.07, 54.56], [-7.32, -0.06, 52.9], [-6.09, -2.18, 51.2], [-4.87, -0.05, 49.18], [-7.31, -0.06, 47.47], [-6.09, -2.18, 44.49], [-1.19, 2.06, 42.79], [-7.32, -0.06, 40.77], [-6.09, -2.18, 39.08], [-4.86, -0.04, 37.39], [-7.28, -0.17, 35.42], [-6.02, -2.19, 33.59], [-7.31, 4.19, 58.28], [-6.09, 2.06, 56.58], [-1.19, 6.31, 54.56], [-7.32, 4.19, 52.9], [-6.09, 2.07, 51.2], [-4.87, 4.19, 49.18], [-7.31, 4.19, 47.47], [-6.09, 2.07, 44.49], [-1.19, 6.31, 42.79], [-7.32, 4.19, 40.77], [-6.09, 2.06, 39.08], [-4.86, 4.2, 37.37], [-7.32, 4.17, 35.34], [-6.14, 2.04, 33.6]], "largest_force_eV_per_A": 0.017}, "notes_on_the_results": {"warnings": ["Spin–orbit coupling may close or invert GeSb₂Te₄'s gap, so its edges may be out by a few tenths of an eV.", "In r²SCAN's narrower gaps the two crystals' bands overlap, so charge that passes between them may make the offsets too small.", "The comparison with measurements had no search of the whole zone, and took every spin–orbit shift from r²SCAN, so it doesn't test how the edges of GeSb₂Te₄ are found here."]}, "run_times": ["structure search with the learned potential PET-MAD and D3 (128 atoms): 122 s on 16 vCPUs (AMD EPYC).", "r²SCAN+rVV10 potentials and edges of a bulk crystal in our DFT code, 2 runs (7 to 8 atoms): 18 to 24 s each on 16 vCPUs (Intel Xeon).", "HSE06 band edges of a bulk crystal in our DFT code, 2 runs (7 to 8 atoms): 6 to 31 s each on 16 vCPUs (AMD EPYC).", "r²SCAN+rVV10 relaxation of a slab in our DFT code, 3 runs (56 to 128 atoms): 56 to 544 s each on 16 vCPUs (Intel Xeon).", "r²SCAN+rVV10 single point of a slab in our DFT code, 3 runs (56 to 128 atoms): 69 to 734 s each on 16 vCPUs (Intel Xeon).", "HSE06 band edges of Na₃P, at listed points and over the zone, in our DFT code (8 atoms): 9 s on 16 vCPUs (AMD EPYC).", "HSE06 band edges of GeSb₂Te₄, at listed points and over the zone, in our DFT code (7 atoms): 35 s on 16 vCPUs (Intel Xeon).", "HSE06 band edges of GeSb₂Te₄ over the zone, without and with spin–orbit coupling, each started from r²SCAN, in our DFT code (7 atoms): 131 s on 16 vCPUs (Intel Xeon)."]}